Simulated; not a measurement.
{"reaction": "Ru(EtCp)(dmpd) + Si(OH)(NH2)3 → Ru(OSi(NH2)3)(dmpd) + EtCpH", "site": "Si(OH)(NH2)3 stands for a silanol on nitride. The surface is silicon nitride.", "what": "Exchange. It breaks Ru–C and H–O, and makes Ru–O and H–C.", "abbreviations": {"dmpd": "2,4-dimethylpentadienyl, C7H11", "EtCpH": "1-ethylcyclopentadiene, C7H10", "EtCp": "ethylcyclopentadienyl, C7H9"}, "about": "In area-selective deposition, unwanted growth often starts at a few sites or flaws of the surface that should stay bare. This is one first reaction at such a site, of a precursor, a fragment of one, an inhibitor, a co-reactant or a by-product. The second reactant is a small molecule that stands for one site of a surface, and its other groups only cap the bonds that would go on into the solid. It's free in the gas, so it lacks the solid's stiffness, crowding and neighbouring sites, and a cap that bends round and binds can set a value or a trend. Each molecule is taken as a monomer, though some dimerise, as many of Al's do. The entropies and rates are those of two free molecules, so they don't give a chance of sticking to a surface. The reaction was listed by rule, so the same pair may react faster in another way, and its molecules may never have been made. A complex may be held by a cap, and needn't be the lowest. Formulas show which atoms were joined at the start, and no multiple bonds.", "method": {"program": "PySCF 2.15.1, in Gaussian basis sets with density fitting. Elements beyond Kr have scalar-relativistic core potentials, and lighter ones no relativity.", "search": "The learned potential OrbMol-v2 searched each molecule's shapes, conformers and spins. It sought the path from random guesses with the bonds half made, and by drawing the free molecules together, and followed each saddle down on both sides. Isomers of one complex are taken to interconvert freely.", "structures": "The lowest few forms of each molecule and the lowest path's saddles were relaxed in ωB97X-D3(BJ), in def2-TZVP with def2-SVP on C and H. So were that path's intermediates, and the reactants' complex and the deepest one where the potential binds them by over 34 kJ/mol, in one whole spin. That functional also gave the harmonic vibrations (by finite differences), the dipoles, the Mayer bond orders and the Hirshfeld charges, whose free atoms are spherical, spin-restricted Hartree–Fock ones.", "energies": "Single points on those structures in def2-TZVPD, with no counterpoise correction. ωB97M-V is the main method, and each molecule has the spin that is lowest in it. Open shells are unrestricted, and so is a singlet saddle, pair's complex or molecule with a partly filled d shell, where ωB97X-D3(BJ) finds that lower. Those states were tested for stability only in that functional, from which the others start. The d⁰ molecules of Cr, Ru and Os were tested too, unless a doubt says otherwise, but are taken as open shells only where all four functionals prefer that by 8 kJ/mol or more, since exact exchange favours it. Other singlet molecules are restricted and untested. r²SCAN has no exact exchange, and usually puts barriers too low. Spin–orbit coupling is left out, but for the levels of free O, OH and halogen atoms, which are from separate first-order PBE0 runs in our DFT code.", "thermal_terms": "Ideal gases at 1 bar, of rigid rotors with unscaled harmonic vibrations, each in one conformer. The entropy of modes under about 100 cm⁻¹ is damped by Grimme's formula. All the methods share these terms.", "rates": "Transition-state theory from the free reactants over each saddle, with Eckart's tunnelling. That is in series with their meeting, as hard spheres 5 Å across, and with the products' parting, by detailed balance with such a meeting (or for a single product, with its falling apart at kT/h). They're forward rates, in the limit of high pressure, with any complex in a steady state. An error of 10 kJ/mol changes one eightfold at 300 °C. The shared entropies' error can be tenfold too, and isn't in the spread."}, "known_errors": ["Against measurements on small molecules, ωB97M-V missed three of our five marks. Its reaction enthalpies are off by 7 kJ/mol on average (8%) in 27 cases with no transition metal, which passed, and by 20 (24%) in 14 with one, which missed. Its 16 rates of abstraction are off threefold on average, which passed. Its 12 other rates are off twentyfold, and their changes between like cases by 106%, which missed. The worst are its only two of transition metals: Ti(NMe2)4 with NH3 is ten million times too slow, for no known reason, and Fe(CO)4 with H2, which changes spin, 20,000 times too fast. Its 20 activation energies are off by 7 kJ/mol (42%), which missed. In that order CCSD(T), which lacks that Ti case, is off by 6%, 16%, elevenfold, eightfold and 21%. Four more cases have no calculated rate. Nearly all the rates are of silanes and germanes, and none is of Mo, W, Ru, Rh or Ir, nor of an exchange between centres, a silylation, an addition to an oxo or a transfer of O.", "In 47 random cases with a rate, most of them small, a separate search from other random starts gave one over ten times higher in 1 (2%), by 300,000 times, and over ten times lower in 2.", "DFT refines only the potential's lowest saddle for a stage, unless that fails. ", "No site's model was checked against a measurement on a surface. So a small difference between two sites may be chance."], "molecules": {"Ru(EtCp)(dmpd)": {"spin": "singlet", "reacting_bonds": ["Ru–C 2.18 Å, order 0.47; summed over that group's 5 donor atoms, 2.23"], "charges_e": ["Ru +0.34"], "dipole_D": 1.03, "symmetry_number": 1}, "Si(OH)(NH2)3": {"spin": "singlet", "reacting_bonds": ["H–O 0.96 Å, order 0.94"], "dipole_D": 1.44, "symmetry_number": 1}, "Ru(OSi(NH2)3)(dmpd)": {"spin": "singlet", "reacting_bonds": ["Ru–O 2.01 Å, order 0.58"], "charges_e": ["Ru +0.39"], "dipole_D": 3.11, "symmetry_number": 1}, "EtCpH": {"spin": "singlet", "reacting_bonds": ["H–C 1.11 Å, order 0.92"], "dipole_D": 0.76, "symmetry_number": 1}}, "reaction_enthalpy_at_298_K_kJ_mol": {"ωB97M-V": 161.9, "PW6B95-D3(BJ)": 160.6, "PBE0-D3(BJ)": 159.1, "r²SCAN-D4": 143.7, "range": "18.2 kJ/mol, 12% of their mean size", "signs": "agree"}, "of_which_zero_point_kJ_mol": -0.8, "reaction_entropy_at_298_K_J_mol_K": 10.4, "ωB97M-V_reaction_free_energy_at_1_bar_kJ_mol": {"100 °C": 158.5, "200 °C": 158.5, "300 °C": 158.8, "400 °C": 159.3}, "paths": [{"whole_spin": "singlet", "tries": 224, "path": "The lowest found. A lower one may exist.", "stages": [{"saddle_between": "the reactants' complex and the products' complex, by descents on the potential, whose saddle is like this one", "imaginary_mode_cm-1": "1388i", "enthalpy_over_the_free_reactants_at_298_K_kJ_mol": {"ωB97M-V": 126.6, "PW6B95-D3(BJ)": 126.5, "PBE0-D3(BJ)": 116.5, "r²SCAN-D4": 99.6, "range": "27.0 kJ/mol, 23% of their mean size", "signs": "agree"}, "of_which_zero_point_kJ_mol": -5.6, "entropy_at_298_K_J_mol_K": -216.1, "parting": ["Ru–C 2.43 Å, order 0.40; summed over that group's 5 donor atoms, 0.80", "H–O 1.23 Å, order 0.40"], "forming": ["Ru–O 2.19 Å, order 0.37", "H–C 1.40 Å, order 0.49"], "other_bonds_between_the_two": ["Ru–N 2.16 Å, order 0.44"], "charge_on_the_first_reactants_atoms_e": -0.04, "structure_Å": "Ru 0.00 0.00 0.00; C -0.54 -0.10 2.04; H 0.06 0.42 2.80; H -1.61 0.05 2.18; C 0.00 -1.37 1.65; C 1.19 -1.94 2.39; H 1.78 -2.64 1.78; H 1.86 -1.15 2.76; H 0.82 -2.49 3.27; C -0.44 -2.07 0.48; H 0.14 -2.96 0.20; C -1.35 -1.56 -0.49; C -2.08 -0.36 -0.24; H -2.64 -0.23 0.69; H -2.60 0.05 -1.11; C -1.38 -2.22 -1.85; H -1.47 -1.45 -2.64; H -0.47 -2.80 -2.05; H -2.25 -2.89 -1.92; C 4.35 3.47 -2.20; H 5.06 3.40 -1.36; H 4.85 3.99 -3.03; H 3.52 4.11 -1.87; C 3.88 2.08 -2.62; H 3.19 2.16 -3.48; H 4.74 1.50 -2.99; C 3.22 1.28 -1.53; C 2.86 1.70 -0.27; H 3.00 2.70 0.14; C 2.32 0.56 0.47; H 2.22 0.55 1.56; C 2.39 -0.56 -0.37; H 2.31 -1.60 -0.08; C 2.82 -0.12 -1.68; H 3.28 -0.79 -2.42; N 0.69 3.23 -2.71; H 1.60 3.45 -2.33; H 0.67 3.38 -3.71; Si -0.20 1.94 -2.05; N -1.75 2.06 -2.73; H -2.34 1.26 -2.92; H -2.18 2.94 -2.97; N -0.20 2.13 -0.28; H -1.06 2.49 0.12; H 0.59 2.63 0.10; O 0.32 0.40 -2.13; H 1.52 0.15 -2.12"}], "lowest_complexes_found": [{"what": "the reactants' complex", "enthalpy_over_the_free_reactants_at_298_K_kJ_mol": {"ωB97M-V": -35.6, "PW6B95-D3(BJ)": -35.1, "PBE0-D3(BJ)": -35.5, "r²SCAN-D4": -34.2, "range": "1.4 kJ/mol, 4% of their mean size", "signs": "agree"}, "entropy_at_298_K_J_mol_K": -182.8, "parting": ["Ru–C 2.17 Å, order 0.49; summed over that group's 5 donor atoms, 2.28", "H–O 0.97 Å, order 0.86"], "forming": ["Ru–O 3.57 Å, order 0.00", "H–C 3.73 Å, order 0.00"], "charge_on_the_first_reactants_atoms_e": 0.06}]}], "rates": {"°C": [100, 200, 300, 400], "log10_rate_constant_cm3_per_molecule_and_s": {"ωB97M-V": [-35.5, -31.6, -29.1, -27.3], "PW6B95-D3(BJ)": [-35.5, -31.6, -29.1, -27.3], "PBE0-D3(BJ)": [-34.1, -30.5, -28.2, -26.5], "r²SCAN-D4": [-31.7, -28.7, -26.6, -25.2], "range": [3.8, 2.9, 2.5, 2.1]}, "ωB97M-V_log10_chance_per_collision": [-25.9, -22.1, -19.6, -17.8], "ωB97M-V_limited_at_300_°C_by": "a saddle", "ωB97M-V_tunnelling_factor_at_the_highest_saddle": [1.0, 1.0, 1.0, 1.0]}, "doubts": ["Some of these results are doubtful; see the notes after them."], "notes_on_the_results": {"doubts": ["In the product the new group has bent back and binds the metal again (Ru–N 2.19 Å, order 0.38), which lowers its enthalpy and entropy. A surface may not allow that, unless it's by a neighbouring group of the site itself.", "The highest saddle is also held by another of the model's groups (Ru–N 2.16 Å, order 0.44). Unless that is a neighbouring group of the site itself, a surface may not offer it, so the saddle may lie too low.", "On the potential the singlet saddle's descent towards the reactants stops in a strained form, about 100 kJ/mol over them. The way between the two wasn't sought, so the barrier may be higher."]}, "run_times": ["search over shapes, conformers and spins, with the learned potential OrbMol-v2, 2 runs (30 to 35 atoms): 249 to 311 s each on 16 vCPUs (AMD EPYC).", "ωB97X-D3(BJ) relaxations and vibrations, and single points in four functionals, in PySCF, 2 runs (30 to 35 atoms): 4,884 to 7,988 s each on 16 vCPUs (AMD EPYC).", "search over shapes, conformers and spins, with the learned potential OrbMol-v2, 2 runs (12 to 17 atoms): 25 to 39 s each on 4 vCPUs (AMD EPYC, Intel Xeon).", "ωB97X-D3(BJ) relaxations and vibrations, and single points in four functionals, in PySCF (12 atoms): 212 s on 8 vCPUs (AMD EPYC).", "ωB97X-D3(BJ) relaxations and vibrations, and single points in four functionals, in PySCF (17 atoms): 633 s on 4 vCPUs (AMD EPYC).", "search for a reaction's path, with the learned potential OrbMol-v2 (47 atoms): 3,479 s on 16 vCPUs (AMD EPYC).", "ωB97X-D3(BJ) saddle search and vibrations, and single points in four functionals, in PySCF (47 atoms): 13,482 s on 32 vCPUs (AMD EPYC).", "ωB97X-D3(BJ) relaxation of a complex, its vibrations, and single points in four functionals, in PySCF (47 atoms): 22,109 s on 32 vCPUs (AMD EPYC).", "search for a reaction's path, with the learned potential OrbMol-v2 (47 atoms): 1,826 s on 32 vCPUs (Intel Xeon)."]}